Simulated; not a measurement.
{"series": "added HF (1/3 for each (1×1) cell), on bare (110) faces of the class: oxide", "what_changes": "the material, and with it the slab's cell and thickness", "about": "These values are gathered from the members' own records, and the series may have further members that aren't given here. A pair of members is compared in the methods that have both. The methods disagree on it if two put it in opposite orders, each by more than any stated margin, and it's otherwise too close to tell if one is within that margin. Signs are counted likewise. A percentage is null where the mean size is within the margin. Agreement between methods doesn't show that they're right.", "quantities": [{"quantity": "the mean energy of HF(g) → HF(surface, split or whole), in eV", "methods_and_checks": ["r²SCAN+rVV10, on the lowest structures that a search on learned potentials and DFT's relaxations found. A mean or a change counts from the starting surface. RPBE, rev-vdW-DF2 and HSE06 are single points on the r²SCAN+rVV10 structures and lattice, and of those only rev-vdW-DF2 has dispersion. The cell keeps the untreated lattice, so a modified layer can be strained. Energies have no zero-point, thermal or spin–orbit terms, and none is a barrier. These values haven't been checked against measurements."], "members": [{"member": "bare rutile GeO₂(110), at 1.9 per nm²", "note": "The added atoms lie on the surface, and break none of its back bonds. Still whole: 0 of the 2 HF.", "r²SCAN+rVV10": -1.94, "RPBE": -1.09, "rev-vdW-DF2": -1.59, "HSE06": -1.64}, {"member": "bare rutile SnO₂(110), at 1.6 per nm²", "note": "The added atoms lie on the surface, and break none of its back bonds. Still whole: 0 of the 2 HF.", "r²SCAN+rVV10": -2.32, "RPBE": -1.51, "rev-vdW-DF2": -1.95, "HSE06": -2.03}, {"member": "bare rutile TiO₂(110), at 1.7 per nm²", "note": "Back bonds broken in the cell: 2. Added atoms that lie beneath a neighbour, other than H on N, O or a halogen: 0. Still whole: 0 of the 2 HF. New bonds among the surface's own atoms: 1 Ti–O. Formed, and still on the surface: 1 H₂O (1 bonded to an atom of the surface).", "r²SCAN+rVV10": -1.69, "RPBE": -0.99, "rev-vdW-DF2": -1.48, "HSE06": -1.4}], "agreement": {"margin": 0.03, "all methods": {"on_each_member's_sign": {"agree": 3, "disagree": 0}, "on_each_pair's_order": {"agree": 3, "disagree": 0}}, "RPBE against r²SCAN+rVV10": {"on_each_member's_sign": {"agree": 3, "disagree": 0}, "on_each_pair's_order": {"agree": 3, "disagree": 0}, "mean_difference": 0.787, "mean_absolute_difference_as_percent_of_the_mean_size": 39.7, "mean_absolute_difference_in_changes_between_members_as_percent_of_their_mean_size": 23.8}, "rev-vdW-DF2 against r²SCAN+rVV10": {"on_each_member's_sign": {"agree": 3, "disagree": 0}, "on_each_pair's_order": {"agree": 3, "disagree": 0}, "mean_difference": 0.31, "mean_absolute_difference_as_percent_of_the_mean_size": 15.6, "mean_absolute_difference_in_changes_between_members_as_percent_of_their_mean_size": 25.4}, "HSE06 against r²SCAN+rVV10": {"on_each_member's_sign": {"agree": 3, "disagree": 0}, "on_each_pair's_order": {"agree": 3, "disagree": 0}, "mean_difference": 0.293, "mean_absolute_difference_as_percent_of_the_mean_size": 14.8, "mean_absolute_difference_in_changes_between_members_as_percent_of_their_mean_size": 1.6}}}, {"quantity": "the rise of the vacuum level over the slab's inside, in eV", "methods_and_checks": [{"for": ["bare rutile GeO₂(110), at 1.9 per nm²", "bare rutile SnO₂(110), at 1.6 per nm²"], "about": "r²SCAN+rVV10, on the lowest structures that a search on learned potentials and DFT's relaxations found. A mean or a change counts from the starting surface. RPBE, rev-vdW-DF2 and HSE06 are single points on the r²SCAN+rVV10 structures and lattice, and of those only rev-vdW-DF2 has dispersion. The cell keeps the untreated lattice, so a modified layer can be strained. Energies have no zero-point, thermal or spin–orbit terms, and none is a barrier. These values haven't been checked against measurements."}, {"for": ["bare rutile TiO₂(110), at 1.7 per nm²"], "about": "r²SCAN+rVV10, on the lowest structures that a search on learned potentials and DFT's relaxations found. A mean or a change counts from the starting surface. RPBE, rev-vdW-DF2 and HSE06 are single points on the r²SCAN+rVV10 structures and lattice, and of those only rev-vdW-DF2 has dispersion. The cell keeps the untreated lattice, so a modified layer can be strained. Energies have no zero-point, thermal or spin–orbit terms, and none is a barrier. These values haven't been checked against measurements. A rebuilt layer's shift of levels depends on the structure that its search ended in, which all the methods share. In 76 such layers a second search moved it by a mean 22% (0.24 eV) in r²SCAN+rVV10, and by up to 2 eV, with a change of sign. It moved 78 plain overlayers' shifts by a mean 4%, and seven of those by 0.05 to 0.5 eV."}], "members": [{"member": "bare rutile GeO₂(110), at 1.9 per nm²", "r²SCAN+rVV10": -0.23, "RPBE": -0.19, "rev-vdW-DF2": -0.21, "HSE06": -0.23}, {"member": "bare rutile SnO₂(110), at 1.6 per nm²", "r²SCAN+rVV10": 0.05, "RPBE": 0.09, "rev-vdW-DF2": 0.07, "HSE06": 0.04}, {"member": "bare rutile TiO₂(110), at 1.7 per nm²", "r²SCAN+rVV10": 0.02, "RPBE": 0.04, "rev-vdW-DF2": 0.02, "HSE06": 0.03}], "agreement": {"margin": 0.03, "all methods": {"on_each_member's_sign": {"agree": 2, "disagree": 0, "too_close_to_tell": 1}, "on_each_pair's_order": {"agree": 2, "disagree": 0, "too_close_to_tell": 1}}, "RPBE against r²SCAN+rVV10": {"on_each_member's_sign": {"agree": 2, "disagree": 0, "too_close_to_tell": 1}, "on_each_pair's_order": {"agree": 2, "disagree": 0, "too_close_to_tell": 1}, "mean_difference": 0.0333, "mean_absolute_difference_as_percent_of_the_mean_size": 33.3, "mean_absolute_difference_in_changes_between_members_as_percent_of_their_mean_size": 7.1}, "rev-vdW-DF2 against r²SCAN+rVV10": {"on_each_member's_sign": {"agree": 2, "disagree": 0, "too_close_to_tell": 1}, "on_each_pair's_order": {"agree": 2, "disagree": 0, "too_close_to_tell": 1}, "mean_difference": 0.0133, "mean_absolute_difference_as_percent_of_the_mean_size": 13.3, "mean_absolute_difference_in_changes_between_members_as_percent_of_their_mean_size": 7.1}, "HSE06 against r²SCAN+rVV10": {"on_each_member's_sign": {"agree": 2, "disagree": 0, "too_close_to_tell": 1}, "on_each_pair's_order": {"agree": 2, "disagree": 0, "too_close_to_tell": 1}, "mean_difference": 0.0, "mean_absolute_difference_as_percent_of_the_mean_size": 6.7, "mean_absolute_difference_in_changes_between_members_as_percent_of_their_mean_size": 7.1}}}]}